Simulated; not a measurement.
{"formula": "Ca3Ni6GaB2", "space_group": "R-3m", "property": "Bader charges", "method": {"name": "r²SCAN, with Bader's analysis of the density", "program": "our DFT code", "known_error": "In our tests on over 100 crystals, our DFT code's and VASP's mean charges of an element differed by 0.01 e in the median, and by about 0.3 e at most, in perchlorates, where our DFT code's match a calculation with all the electrons."}, "notes": ["Sites are numbered by element in the order of the structure's list, and are given only where an element's atoms differ by 0.05 e or more.", "A Bader charge is not an oxidation state: in a salt it's usually smaller, and in an alloy it also counts how the atoms share the space.", "Our own script averages the atoms' charges, and gives any maximum of the density on a bond between two like atoms of a non-metal or metalloid to those atoms.", "Electrons between the atoms, as in an electride, count as an atom's unless the density has a maximum there."], "values": {"mean_charges_e": {"Ca": 1.29, "Ni": -0.44, "Ga": -0.56, "B": -0.33}, "charges_of_unlike_sites_e": {"Ca1": 1.33, "Ca2": 1.27}, "mean_basin_volumes_Å3": {"Ca": 12.6, "Ni": 15.0, "Ga": 19.4, "B": 8.3}}, "structure": {"cell": {"a": 5.208, "c": 20.917}, "sites": [["Ca", "3a", 0, 0, 0], ["Ca", "6c", 0, 0, 0.144], ["Ni", "18h", 0.1642, 0.8358, 0.3974], ["Ga", "3b", 0, 0, 0.5], ["B", "6c", 0, 0, 0.3306]], "relaxed_in": "r²SCAN", "starting_structure": "a guess, made by putting other elements into another crystal's structure, and relaxing or resizing it with learned potentials"}, "ground_state": {"method": "r²SCAN", "program": "our DFT code", "energy_above_hull_meV_per_atom": 0, "magnetic_order": "none"}, "run_times": {"this_property": ["Our DFT code, r²SCAN single point with Bader charges (12 atoms, 675 k-points): 51 s on 4 vCPUs (AMD EPYC)."]}}